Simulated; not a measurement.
{"formula": "NbRhB3", "space_group": "Cmcm", "property": "plasma frequency and Fermi velocity", "method": {"name": "r²SCAN", "program": "The DFT code and BoltzTraP2 26.3.1", "known_error": "In our tests on 28 metals, its plasma frequencies missed the measured ones by 13% in the median and were mostly too high, most of all in the magnets Fe and FeSn, at 1.7 and 2.6 times the measured."}, "notes": ["BoltzTraP2 interpolated the bands from 378 irreducible k-points. The sums over the Fermi surface are at 300 K, without spin–orbit coupling. The plasma frequency is Drude's, unscreened. All electrons are taken to have one mean free path λ, which isn't calculated. Correlations that make electrons heavier are left out."], "values": {"plasma_frequency_eV": 4.21, "rms_fermi_velocity_1e5_m_per_s": 5.28, "resistivity_times_mean_free_path_1e-16_ohm_m2": 15.5, "lowest_plasma_frequency_eV": 3.38, "highest_plasma_frequency_eV": 4.9, "resistivity_times_mean_free_path_along_best_axis_1e-16_ohm_m2": 11.7, "resistivity_times_mean_free_path_along_worst_axis_1e-16_ohm_m2": 25.1}, "structure": {"cell": {"a": 3.291, "b": 18.32, "c": 3.125}, "sites": [["Nb", "4c", 0, 0.0735, 0.25], ["Rh", "4c", 0, 0.7966, 0.25], ["B", "4c", 0, 0.3759, 0.25], ["B", "4c", 0, 0.4753, 0.25], ["B", "4c", 0, 0.6771, 0.25]], "relaxed_in": "r²SCAN", "starting_structure": "a guess, made by putting other elements into another crystal's structure, and relaxing or resizing it with learned potentials"}, "ground_state": {"method": "r²SCAN", "program": "dft", "energy_above_hull_meV_per_atom": 0, "magnetic_order": "none"}, "notes_on_the_results": {"notes": ["The plasma frequency is 4.90 eV along c, 4.21 along a and 3.38 along b, with a root mean square of 4.21. On their own k-mesh, these sums have 0.23 states per eV and atom at the Fermi level.", "The resistivity times λ is 11.7 × 10⁻¹⁶ Ω m² along c, 14.6 along a and 25.1 along b, with a harmonic mean of 15.5."]}, "run_times": {"this_property": ["r²SCAN single point with band energies, 3 runs (10 atoms, 528 k-points): from 5 s (bands at 146 k-points) to 11 s (bands at 320 k-points) on 16 vCPUs, summing to 24 s.", "BoltzTraP2, band interpolation and Boltzmann transport, 2 runs (10 atoms, 4 bands): 4 s (146 irreducible k-points) and 4 s (378 irreducible k-points) on 4 vCPUs (AMD EPYC).", "Together these used 6.9 vCPU-minutes."]}}